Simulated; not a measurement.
{"series": "Wet etching by H₃PO₄ with H₃O⁺, with 3 further water molecules: Si–OSiH₃, with OH or F on the centre", "what_changes": "the number of F groups on the centre", "about": "These values are gathered from the members' own records, and the series may have further members that aren't given here. A pair of members is compared in the methods that have both. The methods disagree on it if two put it in opposite orders, each by more than any stated margin, and it's otherwise too close to tell if one is within that margin. Signs are counted likewise. A percentage is null where the mean size is within the margin. Agreement between methods doesn't show that they're right.", "quantities": [{"quantity": "the free-energy barrier at 25 °C, in kJ/mol, as the largest rise from the separate reactants, their complex or an intermediate", "methods_and_checks": ["Each cluster is a free molecule, whose name gives the bond that breaks after a dash, or as atoms 1 and 2 of its SMILES, and one step's rate isn't a film's etch rate. The functionals' values are def2-TZVPD single points by PySCF 2.15.1, in SMD water unless another continuum is named, on B3LYP-D4's structures, which a learned potential proposed, and with B3LYP-D4's vibrations. Any CCSD(T) is Psi4 1.11's DLPNO, with MP2's correction to the basis limit and ωB97M-V's solvation. The separate reactants are the cluster alone, and the etchant with its waters, each at 1 mol/L but for water, which is pure. Every method's barrier is along the path whose top is the lowest found by ωB97M-V, though it may start from a minimum beside that path, and every method's highest free energy is on that same path, which needn't be the lowest by the other methods. These calculations missed their check against measurements. ωB97M-V's barriers are 13 kJ/mol (17%) off on average for molecules in water, and order 49 of 53 clearly different pairs rightly, but its differences are about as far off as the measured ones are large. Against films' etch rates it's 27 kJ/mol (30%) off for Si, Ge and their compounds, and 44 (54%) too low for metals' oxides. It orders only 24 of 35 clear pairs of films rightly, and wrongly makes nitride faster than silica in dilute HF, and Ge slower than Si in H₂O₂.", "The etchant's parts start together, and the cost of bringing them together from a dilute bath is left out."], "members": [{"member": "Si(OH)₃–OSiH₃", "note": "Associative. Its zero leaves out the coming together of H₃PO₄ and H₃O⁺ from a dilute bath, whose free energy is +10 kJ/mol by ωB97M-V at 1 mol/L, from three waters round each. Its record lists a doubt.", "ωB97M-V": 81.1, "PBE0-D3(BJ)": 79.1, "r²SCAN-D4": 76.3, "LC-ωPBE-D3(BJ)": 81.4, "ωB97M-V in C-PCM": 102.1}, {"member": "Si(OH)₂F–OSiH₃", "note": "Associative. Its zero leaves out the coming together of H₃PO₄ and H₃O⁺ from a dilute bath, whose free energy is +10 kJ/mol by ωB97M-V at 1 mol/L, from three waters round each.", "ωB97M-V": 79.0, "PBE0-D3(BJ)": 72.5, "r²SCAN-D4": 70.0, "LC-ωPBE-D3(BJ)": 77.2, "ωB97M-V in C-PCM": 89.9}, {"member": "Si(OH)F₂–OSiH₃", "note": "Associative. Its zero leaves out the coming together of H₃PO₄ and H₃O⁺ from a dilute bath, whose free energy is +10 kJ/mol by ωB97M-V at 1 mol/L, from three waters round each.", "ωB97M-V": 69.7, "PBE0-D3(BJ)": 67.4, "r²SCAN-D4": 66.8, "LC-ωPBE-D3(BJ)": 73.3, "ωB97M-V in C-PCM": 92.2}, {"member": "SiF₃–OSiH₃", "note": "Associative. Its zero leaves out the coming together of H₃PO₄ and H₃O⁺ from a dilute bath, whose free energy is +10 kJ/mol by ωB97M-V at 1 mol/L, from three waters round each. Its record lists a doubt.", "ωB97M-V": 66.5, "PBE0-D3(BJ)": 61.6, "r²SCAN-D4": 60.2, "LC-ωPBE-D3(BJ)": 67.1, "ωB97M-V in C-PCM": 87.1}], "agreement": {"margin": 4.0, "all methods": {"on_each_member's_sign": {"agree": 4, "disagree": 0}, "on_each_pair's_order": {"agree": 2, "disagree": 0, "too_close_to_tell": 4}}, "PBE0-D3(BJ) against ωB97M-V": {"on_each_member's_sign": {"agree": 4, "disagree": 0}, "on_each_pair's_order": {"agree": 4, "disagree": 0, "too_close_to_tell": 2}, "mean_difference": -3.92, "mean_absolute_difference_as_percent_of_the_mean_size": 5.3, "mean_absolute_difference_in_changes_between_members_as_percent_of_their_mean_size": 30.3}, "r²SCAN-D4 against ωB97M-V": {"on_each_member's_sign": {"agree": 4, "disagree": 0}, "on_each_pair's_order": {"agree": 3, "disagree": 0, "too_close_to_tell": 3}, "mean_difference": -5.75, "mean_absolute_difference_as_percent_of_the_mean_size": 7.8, "mean_absolute_difference_in_changes_between_members_as_percent_of_their_mean_size": 37.3}, "LC-ωPBE-D3(BJ) against ωB97M-V": {"on_each_member's_sign": {"agree": 4, "disagree": 0}, "on_each_pair's_order": {"agree": 3, "disagree": 0, "too_close_to_tell": 3}, "mean_difference": 0.675, "mean_absolute_difference_as_percent_of_the_mean_size": 2.1, "mean_absolute_difference_in_changes_between_members_as_percent_of_their_mean_size": 31.1}, "ωB97M-V in C-PCM against ωB97M-V": {"on_each_member's_sign": {"agree": 4, "disagree": 0}, "on_each_pair's_order": {"agree": 2, "disagree": 0, "too_close_to_tell": 4}, "mean_difference": 18.8, "mean_absolute_difference_as_percent_of_the_mean_size": 25.3, "mean_absolute_difference_in_changes_between_members_as_percent_of_their_mean_size": 66.3}}}, {"quantity": "the path's highest free energy above the separate reactants at 25 °C, in kJ/mol", "methods_and_checks": ["Each cluster is a free molecule, whose name gives the bond that breaks after a dash, or as atoms 1 and 2 of its SMILES, and one step's rate isn't a film's etch rate. The functionals' values are def2-TZVPD single points by PySCF 2.15.1, in SMD water unless another continuum is named, on B3LYP-D4's structures, which a learned potential proposed, and with B3LYP-D4's vibrations. Any CCSD(T) is Psi4 1.11's DLPNO, with MP2's correction to the basis limit and ωB97M-V's solvation. The separate reactants are the cluster alone, and the etchant with its waters, each at 1 mol/L but for water, which is pure. Every method's barrier is along the path whose top is the lowest found by ωB97M-V, though it may start from a minimum beside that path, and every method's highest free energy is on that same path, which needn't be the lowest by the other methods. These calculations missed their check against measurements. ωB97M-V's barriers are 13 kJ/mol (17%) off on average for molecules in water, and order 49 of 53 clearly different pairs rightly, but its differences are about as far off as the measured ones are large. Against films' etch rates it's 27 kJ/mol (30%) off for Si, Ge and their compounds, and 44 (54%) too low for metals' oxides. It orders only 24 of 35 clear pairs of films rightly, and wrongly makes nitride faster than silica in dilute HF, and Ge slower than Si in H₂O₂.", "The etchant's parts start together, and the cost of bringing them together from a dilute bath is left out."], "members": [{"member": "Si(OH)₃–OSiH₃", "ωB97M-V": 81.1, "PBE0-D3(BJ)": 79.1, "r²SCAN-D4": 76.3, "LC-ωPBE-D3(BJ)": 81.4, "ωB97M-V in C-PCM": 102.1}, {"member": "Si(OH)₂F–OSiH₃", "ωB97M-V": 79.0, "PBE0-D3(BJ)": 72.5, "r²SCAN-D4": 70.0, "LC-ωPBE-D3(BJ)": 77.2, "ωB97M-V in C-PCM": 89.9}, {"member": "Si(OH)F₂–OSiH₃", "ωB97M-V": 69.7, "PBE0-D3(BJ)": 67.4, "r²SCAN-D4": 66.8, "LC-ωPBE-D3(BJ)": 73.3, "ωB97M-V in C-PCM": 92.2}, {"member": "SiF₃–OSiH₃", "ωB97M-V": 66.5, "PBE0-D3(BJ)": 61.6, "r²SCAN-D4": 60.2, "LC-ωPBE-D3(BJ)": 67.1, "ωB97M-V in C-PCM": 87.1}], "agreement": {"margin": 4.0, "all methods": {"on_each_member's_sign": {"agree": 4, "disagree": 0}, "on_each_pair's_order": {"agree": 2, "disagree": 0, "too_close_to_tell": 4}}, "PBE0-D3(BJ) against ωB97M-V": {"on_each_member's_sign": {"agree": 4, "disagree": 0}, "on_each_pair's_order": {"agree": 4, "disagree": 0, "too_close_to_tell": 2}, "mean_difference": -3.92, "mean_absolute_difference_as_percent_of_the_mean_size": 5.3, "mean_absolute_difference_in_changes_between_members_as_percent_of_their_mean_size": 30.3}, "r²SCAN-D4 against ωB97M-V": {"on_each_member's_sign": {"agree": 4, "disagree": 0}, "on_each_pair's_order": {"agree": 3, "disagree": 0, "too_close_to_tell": 3}, "mean_difference": -5.75, "mean_absolute_difference_as_percent_of_the_mean_size": 7.8, "mean_absolute_difference_in_changes_between_members_as_percent_of_their_mean_size": 37.3}, "LC-ωPBE-D3(BJ) against ωB97M-V": {"on_each_member's_sign": {"agree": 4, "disagree": 0}, "on_each_pair's_order": {"agree": 3, "disagree": 0, "too_close_to_tell": 3}, "mean_difference": 0.675, "mean_absolute_difference_as_percent_of_the_mean_size": 2.1, "mean_absolute_difference_in_changes_between_members_as_percent_of_their_mean_size": 31.1}, "ωB97M-V in C-PCM against ωB97M-V": {"on_each_member's_sign": {"agree": 4, "disagree": 0}, "on_each_pair's_order": {"agree": 2, "disagree": 0, "too_close_to_tell": 4}, "mean_difference": 18.8, "mean_absolute_difference_as_percent_of_the_mean_size": 25.3, "mean_absolute_difference_in_changes_between_members_as_percent_of_their_mean_size": 66.3}}}]}